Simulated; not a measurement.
{"formula": "Pd3AgHg2", "space_group": "Cmmm", "property": "plasma frequency and Fermi velocity", "method": {"name": "r²SCAN", "program": "The DFT code and BoltzTraP2 26.3.1", "known_error": "In our tests on 28 metals, its plasma frequencies missed the measured ones by 13% in the median and were mostly too high, most of all in the magnets Fe and FeSn, at 1.7 and 2.6 times the measured."}, "notes": ["BoltzTraP2 interpolated the bands from 822 irreducible k-points. The sums over the Fermi surface are at 300 K, without spin–orbit coupling. The plasma frequency is Drude's, unscreened. All electrons are taken to have one mean free path λ, which isn't calculated. Correlations that make electrons heavier are left out."], "caution": "The crystal's structure or ground state is in some doubt; see the notes after the results.", "structure": {"cell": {"a": 4.286, "b": 12.924, "c": 3.683}, "sites": [["Pd", "2a", 0, 0, 0], ["Pd", "4i", 0, 0.3312, 0], ["Ag", "2c", 0.5, 0, 0.5], ["Hg", "4j", 0, 0.1614, 0.5]], "relaxed_in": "r²SCAN", "starting_structure": "a guess, made by putting other elements into another crystal's structure, and relaxing or resizing it with learned potentials"}, "values": {"plasma_frequency_eV": 6.1, "rms_fermi_velocity_1e5_m_per_s": 10.3, "resistivity_times_mean_free_path_1e-16_ohm_m2": 14.2, "lowest_plasma_frequency_eV": 5.48, "highest_plasma_frequency_eV": 7.17, "resistivity_times_mean_free_path_along_best_axis_1e-16_ohm_m2": 10.6, "resistivity_times_mean_free_path_along_worst_axis_1e-16_ohm_m2": 17.2}, "ground_state": {"method": "r²SCAN", "program": "dft", "energy_above_hull_meV_per_atom": 0, "magnetic_order": "none"}, "notes_on_the_results": {"notes": ["The plasma frequency is 7.17 eV along c, 5.49 along a and 5.48 along b, with a root mean square of 6.10. On their own k-mesh, these sums have 0.23 states per eV and atom at the Fermi level.", "The resistivity times λ is 10.6 × 10⁻¹⁶ Ω m² along c, 16.7 along b and 17.2 along a, with a harmonic mean of 14.2.", "The remaining notes are on the crystal's structure and ground state.", "Learned potentials relaxed some other structures of this formula and put them higher, and DFT didn't calculate them, so one may still be lower."]}, "run_times": {"this_property": ["r²SCAN single point with band energies (6 atoms, 432 k-points, bands at 136 k-points): 21 s on 4 vCPUs (Intel Xeon).", "r²SCAN single point with band energies, 4 runs (6 atoms, 432 k-points): from 7 s (bands at 336 k-points) to 16 s (bands at 320 k-points) on 16 vCPUs (Intel Xeon), summing to 49 s.", "BoltzTraP2, band interpolation and Boltzmann transport, 3 runs (6 atoms): from 11 s (4 bands, 136 irreducible k-points) to 13 s (5 bands, 336 irreducible k-points) on 4 vCPUs (AMD EPYC), summing to 35 s.", "Together these used 17 vCPU-minutes."]}}